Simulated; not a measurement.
{"material": "amorphous La₅₉Al₂₂Si₁₉ oxide", "family": "silicate, aluminate and oxynitride glasses", "design": {"Al": 22, "Mg": 0, "Sr": 0, "La": 59, "Y": 0, "Sc": 0, "Ta": 0, "Ti": 0, "nitrogen": 0}, "nominal_atomic_percent": {"La": 22.74, "Al": 8.48, "Si": 7.32, "O": 61.46}, "method": "One small cell of this glass, which a learned potential quenched from the melt. r²SCAN in the DFT code relaxed the atoms without spin, in a cell whose volume the potential had set, and HSE06 was run on the result. A gap lies between a cell's highest filled and lowest empty levels at Γ, so tail and defect states count. The formation energy is from the elements' crystals and O₂ and N₂ molecules, with no correction. The quench is many orders of magnitude faster than any real melt's, and the glass has no hydrogen or pores, so a deposited film may be denser or lighter. This composition may crystallise or unmix when it is really melted.", "check_against_measurements": "None of these values has been checked against measurements.", "atoms_in_the_cell": {"Al": 7, "La": 19, "O": 51, "Si": 6}, "shows_crystalline_order": false, "formation_energy_ev_per_atom": -3.454, "r2scan_gap_ev": 4.022, "hse06_gap_ev": 5.115, "relaxation": {"converged": true, "steps": 9, "energy_change_ev": -0.135, "largest_force_left_ev_per_angstrom": 0.042}, "structure_from_the_learned_potential": {"cubic_cell_side_angstrom": 10.788, "positions_angstrom": {"Al": [[6.908, 7.88, 8.683], [6.675, 8.415, 2.255], [6.653, 2.563, 0.363], [8.306, 3.893, 9.326], [4.025, 8.09, 8.749], [0.844, 5.643, 2.773], [9.895, 5.536, 7.044]], "La": [[8.369, 6.561, 4.34], [5.205, 5.941, 0.624], [9.237, 9.24, 6.998], [5.003, 10.274, 0.134], [1.157, 4.505, 9.343], [1.514, 8.239, 10.516], [2.226, 0.471, 7.575], [6.216, 1.349, 7.738], [5.752, 3.102, 3.689], [1.782, 3.639, 5.121], [9.047, 6.669, 0.153], [5.642, 5.149, 7.377], [8.057, 0.306, 3.457], [2.878, 8.501, 2.903], [1.704, 1.313, 1.968], [1.762, 7.131, 6.445], [5.631, 8.821, 5.79], [9.504, 3.435, 1.905], [9.0, 10.601, 10.679]], "O": [[0.827, 2.398, 7.955], [2.782, 9.327, 8.678], [2.855, 10.241, 1.053], [7.072, 2.18, 2.027], [9.925, 7.099, 6.234], [4.56, 5.093, 2.845], [6.812, 3.503, 8.526], [5.537, 9.029, 8.887], [1.041, 9.507, 6.13], [9.41, 2.488, 9.429], [4.147, 1.166, 6.334], [10.179, 8.692, 0.486], [10.105, 1.174, 1.643], [3.533, 1.876, 3.784], [1.145, 1.215, 5.345], [3.741, 7.273, 10.253], [6.817, 1.077, 10.199], [1.204, 10.154, 3.427], [9.075, 2.157, 6.866], [10.24, 0.217, 8.385], [6.541, 6.4, 9.541], [7.211, 10.352, 6.67], [1.03, 6.829, 8.788], [6.222, 5.597, 4.774], [7.281, 6.84, 1.771], [0.749, 4.907, 6.872], [9.24, 5.203, 8.636], [4.142, 7.261, 4.499], [3.725, 9.98, 4.685], [4.998, 8.387, 1.766], [8.369, 8.65, 9.225], [7.721, 4.008, 0.208], [6.713, 3.021, 5.932], [10.523, 4.849, 0.307], [1.492, 6.028, 4.385], [3.946, 4.67, 5.414], [7.169, 8.652, 3.948], [2.359, 2.655, 0.003], [9.838, 5.763, 2.791], [3.716, 4.089, 9.0], [8.598, 2.65, 4.214], [5.806, 0.741, 4.289], [8.824, 4.652, 5.926], [7.073, 7.401, 6.985], [4.976, 3.132, 0.362], [0.987, 3.79, 2.888], [7.293, 9.859, 1.45], [9.768, 10.38, 4.873], [1.674, 6.805, 1.711], [4.125, 1.382, 9.246], [4.119, 7.155, 7.295]], "Si": [[4.628, 5.741, 4.347], [10.113, 1.822, 8.119], [4.222, 0.726, 4.744], [3.794, 2.806, 10.019], [8.331, 3.111, 5.737], [0.61, 10.523, 4.887]]}}, "structure_relaxed_by_dft": {"cubic_cell_side_angstrom": 10.788, "positions_angstrom": {"Al": [[6.901, 7.954, 8.646], [6.685, 8.37, 2.296], [6.644, 2.47, 0.396], [8.281, 3.893, 9.335], [4.032, 8.175, 8.69], [0.865, 5.636, 2.726], [9.871, 5.525, 7.057]], "La": [[8.424, 6.553, 4.33], [5.115, 5.951, 0.557], [9.24, 9.284, 6.967], [4.974, 10.116, 0.202], [1.139, 4.491, 9.409], [1.522, 8.254, 10.526], [2.228, 0.51, 7.571], [6.214, 1.327, 7.78], [5.754, 3.094, 3.611], [1.764, 3.656, 5.082], [9.005, 6.696, 0.149], [5.767, 5.231, 7.296], [8.035, 0.272, 3.516], [2.828, 8.396, 2.963], [1.708, 1.273, 2.012], [1.763, 7.118, 6.489], [5.604, 8.866, 5.789], [9.49, 3.416, 1.887], [8.996, 10.591, 10.69]], "O": [[0.811, 2.421, 7.95], [2.711, 9.319, 8.581], [2.858, 10.201, 1.068], [7.167, 2.122, 2.039], [9.912, 7.093, 6.257], [4.538, 5.131, 2.84], [6.8, 3.53, 8.492], [5.538, 9.138, 8.693], [1.074, 9.487, 6.106], [9.374, 2.481, 9.411], [4.213, 1.032, 6.317], [10.162, 8.68, 0.444], [10.138, 1.17, 1.616], [3.535, 1.914, 3.822], [1.199, 1.193, 5.296], [3.904, 7.627, 10.333], [6.808, 1.02, 10.188], [1.182, 10.085, 3.407], [9.088, 2.15, 6.84], [10.24, 0.233, 8.377], [6.547, 6.51, 9.57], [7.245, 10.384, 6.557], [1.102, 6.792, 8.839], [6.238, 5.577, 4.745], [7.262, 6.798, 1.783], [0.736, 4.923, 6.856], [9.211, 5.222, 8.651], [4.167, 7.258, 4.559], [3.732, 9.977, 4.57], [4.997, 8.375, 1.876], [8.352, 8.725, 9.178], [7.648, 3.955, 0.2], [6.697, 2.968, 5.904], [10.444, 4.823, 0.282], [1.528, 6.112, 4.313], [3.951, 4.684, 5.425], [7.212, 8.628, 3.974], [2.303, 2.591, 0.056], [9.856, 5.805, 2.756], [3.761, 4.298, 9.45], [8.618, 2.68, 4.207], [5.789, 0.731, 4.194], [8.77, 4.647, 5.963], [7.049, 7.396, 6.964], [4.936, 2.887, 0.564], [0.981, 3.79, 2.893], [7.295, 9.809, 1.468], [9.796, 10.409, 4.867], [1.72, 6.711, 1.593], [4.081, 1.539, 9.168], [4.118, 7.103, 7.344]], "Si": [[4.637, 5.738, 4.348], [10.103, 1.837, 8.11], [4.225, 0.711, 4.701], [3.77, 2.816, 10.164], [8.313, 3.098, 5.733], [0.639, 10.503, 4.872]]}}, "run_times": ["a learned potential's quench at 7 K/ps in LAMMPS, 4 melts to a run, 4 runs (397 to 402 atoms): 2,365 to 2,441 s each on 4 vCPUs (Intel Xeon).", "a learned potential's quench of 6 small cells in LAMMPS (83 atoms): 297 s on 4 vCPUs (AMD EPYC).", "r²SCAN relaxation, 6 runs (78 to 83 atoms): 31 to 94 s each on 16 vCPUs (AMD EPYC, Intel Xeon).", "r²SCAN single point, 6 runs (78 to 83 atoms): 7 to 15 s each on 16 vCPUs (AMD EPYC, Intel Xeon).", "HSE06 single point, 6 runs (78 to 83 atoms): 17 to 52 s each on 16 vCPUs (AMD EPYC, Intel Xeon)."]}